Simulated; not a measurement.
{"property": "nucleation of a metal on a surface: a small cluster, flat against heaped", "metal": "Zn", "atoms": 3, "substrate": "monolayer WSe₂", "series": ["Zn clusters on monolayer WSe₂, by the number of atoms", "Clusters of 3 atoms on monolayer WSe₂, by the metal", "Clusters of 3 Zn atoms, by the substrate"], "slab": "It's one free-standing layer. Its cell has 48 atoms.", "method": "Plane-wave PAW DFT, with a dipole correction, a 2×2 k-mesh and 0.03 eV of Gaussian smearing, from which the energies are extrapolated to none. r²SCAN+rVV10 (cutoff 450 eV) chose the structures. PBEsol (420 eV) and rev-vdW-DF2 (420 eV) relaxed those again wherever they give a value, with no wider search. Each of these has its own lattice constant. In the DFT code each final energy had a search for lower electronic states with collinear spins, which doesn't try every magnetic order. There is no spin–orbit, zero-point or thermal term, and no vibrations were calculated. The free atom is in each method's lowest state, which needn't be the real atom's.", "search": "The learned potentials PET-MAD-S v1.6.0 and PET-OMat-S v1.0.0 (with D3) and a third one relaxed 370 random, grown and altered starts, and any that split or came within 4.3 Å of its periodic image was dropped. r²SCAN+rVV10 at 450 eV on a 1×1 k-mesh shifted off Γ began to relax 14 of their low structures, and went on with 10, of which 3 had the full settings. A potential also chose some of the relaxations' steps, but every structure here ends on DFT's own forces (at most 0.06 eV/Å, or 0.08 in the other relaxed methods).", "definitions": "A cluster is heaped if an atom sits on top of others, or stands over 1.2 Å above one and clearly further from the slab, so an upright one counts. Any other is called flat, and can be tilted, puckered or even three-dimensional. Either may be a saddle. One under which a bond of the slab has parted counts apart, as reacted. Reactions, alloying and defects weren't searched for. But for their difference, the energies are of the lower of flat and heaped, and a positive binding is a gain.", "known_errors": "This method missed our own marks against measurements. In r²SCAN+rVV10, dimers' binding on metals had a median error of 47% (0.09 eV; always guessing the measured median gives 34%), too strong in 6 of 14, with the right sign in 10 of 11 changes over 0.1 eV. Lone atoms' binding, nearly all on metals, had a median error of 26% (0.53 eV; always guessing the measured median gives 15%), too strong in 21 of 26, with the right sign in 48 of 62 changes over 0.1 eV. Whether the flat cluster of six is the lower gave the observed wetting in 50 of 59 pairs, and wrongly said 'wets' in 9 and 'does not wet' in 0, while guessing that metals alone are wetted gets 50. No nitride, silica or passivated face was among these. A search of twice the effort from another seed, on 25 random pairs of this sort, ended over 0.1 eV lower for 8 of 129 structures and as much higher for 1 (by at most 1.2 eV, or 11% of that one's binding against free atoms). It found 6 forms that the first hadn't, and missed 3. With a denser mesh (and a metal one layer thicker) or a wider sheet, the binding per atom of 12 clusters of four against free atoms moved by at most 0.09 eV (2%). Heaped less flat moved by at most 0.11 eV (10% of its mean size), but for one case whose new search missed the lowest heap, by 2.0 eV.", "doubts": ["Some of these results are doubtful; see the notes after them."], "energies_eV": {"binding per atom, against lone adatoms": {"r²SCAN+rVV10": 0.25, "PBEsol": 0.28, "rev-vdW-DF2": 0.12}, "binding of the last atom, against a lone adatom": {"r²SCAN+rVV10": 0.56, "PBEsol": 0.59, "rev-vdW-DF2": 0.28}, "energy per atom over the bulk metal": {"r²SCAN+rVV10": 1.25, "PBEsol": 1.16, "rev-vdW-DF2": 0.84}, "binding per atom, against free atoms": {"r²SCAN+rVV10": 0.43, "PBEsol": 0.42, "rev-vdW-DF2": 0.27}}, "agreement_on_the_sign": {"binding per atom, against lone adatoms": "all 3 methods agree"}, "forms_not_found": {"heaped": "Of the heaped structures that r²SCAN+rVV10 followed, 6 became flat."}, "structures_in_r²SCAN+rVV10": {"surface_cell_ang": [[13.2, 0.0], [6.6, 11.43]], "flat": {"shape": "planar", "raised_atoms": 0, "distances_between_neighbours_ang": [2.65, 2.65, 2.65], "each_atom's_nearest_in_the_slab_ang": ["Se 3.13, Se 3.44, Se 3.47", "Se 3.13, Se 3.43, Se 3.47", "Se 3.14, Se 3.44, Se 3.48"], "heights_over_the_clean_slab's_highest_atom_but_H_ang": [2.73, 2.73, 2.75], "largest_move_of_a_slab_atom_but_H_ang": 0.01, "bader_charge_e": 0.18, "atoms'_Hirshfeld_moments_muB": [0.0, 0.0, 0.0], "moment_of_the_cell_muB": 0.0, "highest_filled_and_lowest_empty_level_on_the_mesh_from_the_vacuum_eV": [-5.33, -3.47], "binding_within_the_cluster_lifted_off_and_frozen_eV": 0.46, "binding_of_that_frozen_cluster_to_the_slab_eV": 0.84, "distance_to_its_periodic_image_ang": 10.5, "atoms_from_its_middle_ang": ["Zn 0.04 1.53 0.00", "Zn -1.34 -0.73 -0.01", "Zn 1.31 -0.80 0.01"], "nearest_slab_atoms_ang": ["Se 0.00 0.00 -2.74", "Se -3.30 0.00 -2.73", "Se 1.65 2.86 -2.73", "Se 1.66 -2.85 -2.73", "Se -1.65 -2.85 -2.73", "Se -1.64 2.86 -2.73", "Se 3.30 0.00 -2.73"]}}, "lone_adatom": {"binding_against_the_free_atom_eV": {"r²SCAN+rVV10": 0.18, "PBEsol": 0.14, "rev-vdW-DF2": 0.15}, "in_r²SCAN+rVV10": {"each_atom's_nearest_in_the_slab_ang": ["Se 3.43"], "heights_over_the_clean_slab's_highest_atom_but_H_ang": [2.86], "largest_move_of_a_slab_atom_but_H_ang": 0.01, "bader_charge_e": 0.05, "atoms'_Hirshfeld_moments_muB": [0.0], "moment_of_the_cell_muB": 0.0, "highest_filled_and_lowest_empty_level_on_the_mesh_from_the_vacuum_eV": [-5.57, -3.47]}}, "free_atom's_unpaired_electrons": {"r²SCAN+rVV10": 0.0, "PBEsol": 0.0, "rev-vdW-DF2": 0.0, "HSE06+D3(BJ)": 0.0}, "bulk_metal_cohesive_energy_eV": {"r²SCAN+rVV10": 1.69, "PBEsol": 1.58, "rev-vdW-DF2": 1.1}, "clean_slab_in_r²SCAN+rVV10": {"band_edges_from_the_vacuum_on_a_3x3_mesh_through_Gamma_eV": [-5.35, -3.64]}, "other_runs": "Those of the lone adatom, the clean slab and the other references are in this pair's record of two atoms, and each smaller cluster's in its own.", "notes_on_the_results": {"doubts": ["The program questioned the state or energy of the flat cluster of 2 in HSE06+D3(BJ) (dispersion_reference_change) and the heaped cluster of 2 in HSE06+D3(BJ) (dispersion_reference_change)."]}, "run_times": ["relaxations with a learned potential, and not DFT, 3 runs (51 atoms): 1 to 3 s each on one shared H100.", "search for a cluster's structures on the learned potential PET-MAD-S v1.6.0 (51 atoms): 232 s on 8 vCPUs (AMD EPYC).", "search for a cluster's structures on the learned potential PET-OMat-S v1.0.0 (51 atoms): 224 s on 8 vCPUs (AMD EPYC).", "r²SCAN+rVV10 points of a first look at a cluster, in the DFT code, 4 runs (51 atoms): 122 to 157 s each on 8 vCPUs (AMD EPYC, AMD EPYC 9755, Intel Xeon).", "r²SCAN+rVV10 points of a first look at a cluster (first steps chosen on PET-MAD-S v1.6.0, corrected to them), in the DFT code, 4 runs (51 atoms): 117 to 154 s each on 8 vCPUs (AMD EPYC, AMD EPYC 9755).", "r²SCAN+rVV10 points of a first look at a cluster (first steps chosen on PET-OMat-S v1.0.0, corrected to them), in the DFT code, 6 runs (51 atoms): 100 to 219 s each on 8 vCPUs (AMD EPYC, AMD EPYC 9755, Intel Xeon).", "r²SCAN+rVV10 points that relax a cluster, in the DFT code, 3 runs (51 atoms): 103 to 128 s each on 8 vCPUs (AMD EPYC).", "r²SCAN+rVV10 points that relax a cluster (first steps chosen on PET-OMat-S v1.0.0, corrected to them), in the DFT code, 5 runs (51 atoms): 28 to 404 s each on 8 vCPUs (AMD EPYC, Intel Xeon).", "r²SCAN+rVV10 points that relax a cluster, with the search for lower states, in the DFT code, 2 runs (51 atoms): 288 to 654 s each on 16 vCPUs (AMD EPYC, Intel Xeon).", "r²SCAN+rVV10 points that relax a cluster, with the search for lower states (first steps chosen on PET-OMat-S v1.0.0, corrected to them), in the DFT code (51 atoms): 951 s on 16 vCPUs (Intel Xeon).", "r²SCAN+rVV10 points that relax a cluster (first steps chosen on PET-MAD-S v1.6.0, corrected to them), in the DFT code (51 atoms): 420 s on 8 vCPUs (Intel Xeon).", "PBEsol points that relax a cluster, with the search for lower states (first steps chosen on PET-OMat-S v1.0.0, corrected to them), in the DFT code (51 atoms): 220 s on 16 vCPUs (Intel Xeon).", "rev-vdW-DF2 points that relax a cluster, with the search for lower states (first steps chosen on PET-OMat-S v1.0.0, corrected to them), in the DFT code (51 atoms): 166 s on 16 vCPUs (Intel Xeon).", "r²SCAN+rVV10 single points of a cluster lifted off its slab, with the search for lower states, in the DFT code (3 atoms): 45 s on 8 vCPUs (Intel Xeon)."]}